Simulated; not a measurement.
{"formula": "SrPd2In2", "space_group": "Pnma", "property": "plasma frequency and Fermi velocity", "method": {"name": "r²SCAN", "program": "The DFT code and BoltzTraP2 26.3.1", "known_error": "In our tests on 28 metals, its plasma frequencies missed the measured ones by 13% in the median and were mostly too high, most of all in the magnets Fe and FeSn, at 1.7 and 2.6 times the measured."}, "notes": ["BoltzTraP2 interpolated the bands from 1392 irreducible k-points. The sums over the Fermi surface are at 300 K, without spin–orbit coupling. The plasma frequency is Drude's, unscreened. All electrons are taken to have one mean free path λ, which isn't calculated. Correlations that make electrons heavier are left out."], "values": {"plasma_frequency_eV": 3.95, "rms_fermi_velocity_1e5_m_per_s": 5.41, "resistivity_times_mean_free_path_1e-16_ohm_m2": 18.3, "lowest_plasma_frequency_eV": 2.84, "highest_plasma_frequency_eV": 5.24, "resistivity_times_mean_free_path_along_best_axis_1e-16_ohm_m2": 10.5, "resistivity_times_mean_free_path_along_worst_axis_1e-16_ohm_m2": 32.7}, "structure": {"cell": {"a": 8.52, "b": 4.575, "c": 11.978}, "sites": [["Sr", "4c", 0.2138, 0.25, 0.1632], ["Pd", "4c", 0.411, 0.25, 0.4774], ["Pd", "4c", 0.4712, 0.25, 0.8385], ["In", "4c", 0.1015, 0.25, 0.4495], ["In", "4c", 0.1357, 0.25, 0.8566]], "relaxed_in": "r²SCAN", "starting_structure": "a guess, made by putting other elements into another crystal's structure, and relaxing or resizing it with learned potentials"}, "ground_state": {"method": "r²SCAN", "program": "dft", "energy_above_hull_meV_per_atom": 25, "magnetic_order": "none"}, "notes_on_the_results": {"notes": ["The plasma frequency is 5.24 eV along b, 3.34 along c and 2.84 along a, with a root mean square of 3.95. On their own k-mesh, these sums have 0.48 states per eV and atom at the Fermi level.", "The resistivity times λ is 10.5 × 10⁻¹⁶ Ω m² along b, 26.3 along c and 32.7 along a, with a harmonic mean of 18.3."]}, "run_times": {"this_property": ["r²SCAN single point with band energies, 10 runs (20 atoms, 120 k-points): from 29 s (bands at 40 k-points) to 2.5 min (bands at 696 k-points) on 16 vCPUs (Intel Xeon), summing to 15 min.", "BoltzTraP2, band interpolation and Boltzmann transport, 5 runs (20 atoms, 12 bands): from 4 s (40 irreducible k-points) to 12 s (1,392 irreducible k-points) on 4 vCPUs (AMD EPYC), summing to 38 s.", "Together these used 4.0 vCPU-hours."]}}